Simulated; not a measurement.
{"reaction": "WOCl4 + SiH3N(CH3)2 → W(N(CH3)2)(SiH3O)Cl4", "what": "Addition in the gas: the Si–N(CH3)2 bond of SiH3N(CH3)2 adds across W=O, with N(CH3)2 going to W.", "about": "One reaction of two uncharged molecules in the gas. The first is a precursor for atomic layer or chemical vapour deposition, a fragment of one or the product of its earlier exchanges, and the other a co-reactant, etchant, by-product or radical that it may meet. Such reactions run where doses overlap, and are only analogues of those on a surface. The reaction was listed by rule, so the same pair may react faster in another way, and its molecules may never have been made. Each is taken as a monomer, though some, such as BH3 and many of Al's, dimerise. Formulas show which atoms are joined, and no multiple bonds.", "method": {"program": "PySCF 2.15.1, in Gaussian basis sets with density fitting. Elements beyond Kr have scalar-relativistic core potentials, and lighter ones no relativity.", "search": "The learned potential OrbMol-v2 searched each molecule's shapes, conformers and spins. It sought the path from random guesses with the bonds half made, and by drawing the free molecules together, and followed each saddle down on both sides. Isomers of one complex are taken to interconvert freely.", "structures": "The lowest few forms of each molecule and the lowest path's saddles were relaxed in ωB97X-D3(BJ), in def2-TZVP with def2-SVP on C and H. So were that path's intermediates, and the reactants' complex and the deepest one where the potential binds them by over 34 kJ/mol, in one whole spin. That functional also gave the harmonic vibrations (by finite differences), the dipoles, the Mayer bond orders and the Hirshfeld charges, whose free atoms are spherical, spin-restricted Hartree–Fock ones. A structure that is marked as repeated is ωB97X-V's instead, as are its vibrations.", "energies": "Single points on those structures in def2-TZVPD, with no counterpoise correction. ωB97M-V is the main method, and each molecule has the spin that is lowest in it. Open shells are unrestricted, and so is a singlet saddle, pair's complex or molecule with a partly filled d shell, where ωB97X-D3(BJ) finds that lower. Those states were tested for stability only in that functional, from which the others start. The d⁰ molecules of Cr, Ru and Os were tested too, unless a doubt says otherwise, but are taken as open shells only where all four functionals prefer that by 8 kJ/mol or more, since exact exchange favours it. Other singlet molecules are restricted and untested. r²SCAN has no exact exchange, and usually puts barriers too low. Spin–orbit coupling is left out, but for the levels of free O, OH and halogen atoms, which are from separate first-order PBE0 runs in our DFT code.", "thermal_terms": "Ideal gases at 1 bar, of rigid rotors with unscaled harmonic vibrations, each in one conformer. The entropy of modes under about 100 cm⁻¹ is damped by Grimme's formula. All the methods share these terms."}, "known_errors": ["Against measurements on small molecules, ωB97M-V missed three of our five marks. Its reaction enthalpies are off by 7 kJ/mol on average (8%) in 27 cases with no transition metal, which passed, and by 20 (24%) in 14 with one, which missed. Its 16 rates of abstraction are off threefold on average, which passed. Its 12 other rates are off twentyfold, and their changes between like cases by 106%, which missed. The worst are its only two of transition metals: Ti(NMe2)4 with NH3 is ten million times too slow, for no known reason, and Fe(CO)4 with H2, which changes spin, 20,000 times too fast. Its 20 activation energies are off by 7 kJ/mol (42%), which missed. In that order CCSD(T), which lacks that Ti case, is off by 6%, 16%, elevenfold, eightfold and 21%. Four more cases have no calculated rate. Nearly all the rates are of silanes and germanes, and none is of Mo, W, Ru, Rh or Ir, nor of an exchange between centres, a silylation, an addition to an oxo or a transfer of O.", "In 47 random cases with a rate, most of them small, a separate search from other random starts gave one over ten times higher in 1 (2%), by 300,000 times, and over ten times lower in 2.", "DFT refines only the potential's lowest saddle for a stage, unless that fails. "], "molecules": {"WOCl4": {"spin": "singlet", "charges_e": ["W +0.69"], "dipole_D": 0.46, "symmetry_number": 4}, "SiH3N(CH3)2": {"spin": "singlet", "reacting_bonds": ["Si–N 1.72 Å, order 1.11"], "charges_e": ["Si +0.34"], "dipole_D": 1.06, "symmetry_number": 1}, "W(N(CH3)2)(SiH3O)Cl4": {"repeated": "So it was repeated in ωB97X-V, which gave any structure and vibrations here. ", "spin": "singlet", "reacting_bonds": ["W–N 1.92 Å, order 1.31", "Si–O 1.68 Å, order 0.90"], "charges_e": ["W +0.66", "Si +0.40"], "dipole_D": 6.25, "symmetry_number": 1}}, "the_parted_bond_in_the_product": "Si–N 4.37 Å, order 0.00", "reaction_enthalpy_at_298_K_kJ_mol": {"ωB97M-V": -64.9, "PW6B95-D3(BJ)": -76.3, "PBE0-D3(BJ)": -70.5, "r²SCAN-D4": -79.3, "range": "14.4 kJ/mol, 20% of their mean size", "signs": "agree"}, "of_which_zero_point_kJ_mol": 2.9, "reaction_entropy_at_298_K_J_mol_K": -161.6, "ωB97M-V_reaction_free_energy_at_1_bar_kJ_mol": {"100 °C": -3.4, "200 °C": 14.3, "300 °C": 32.0, "400 °C": 49.6}, "paths": [{"whole_spin": "singlet", "tries": 128, "path": "The lowest found, which DFT didn't confirm whole, so it has no rate. A lower one may exist.", "stages": [{"repeated": "So it was repeated in ωB97X-V, which gave any structure and vibrations here.", "no_saddle_in_DFT": "The potential has one between the reactants' complex and the product. DFT converged one from it, but its descents didn't reach those minima.", "electronic_energy_of_the_potentials_saddle_over_the_free_reactants_kJ_mol": {"ωB97M-V": 33.6, "PW6B95-D3(BJ)": 25.3, "PBE0-D3(BJ)": 32.3, "r²SCAN-D4": 25.3, "range": "8.3 kJ/mol, 28% of their mean size", "signs": "agree"}}], "lowest_complexes_found": [{"what": "the reactants' complex", "enthalpy_over_the_free_reactants_at_298_K_kJ_mol": {"signs": "agree"}, "entropy_at_298_K_J_mol_K": -199.9, "parting": ["Si–N 1.81 Å, order 0.86"], "forming": ["W–N 2.36 Å, order 0.40", "Si–O 2.71 Å, order 0.07"], "charge_on_the_first_reactants_atoms_e": -0.18}]}], "run_times": ["search over shapes, conformers and spins, with the learned potential OrbMol-v2, 3 runs (6 to 19 atoms): 20 to 142 s each on 4 vCPUs (AMD EPYC).", "ωB97X-D3(BJ) relaxations and vibrations, and single points in four functionals, in PySCF (6 atoms): 356 s on 8 vCPUs (AMD EPYC).", "ωB97X-D3(BJ) relaxations and vibrations, and single points in four functionals, in PySCF (13 atoms): 245 s on 4 vCPUs (AMD EPYC).", "ωB97X-D3(BJ) relaxations and vibrations, and single points in four functionals, in PySCF (19 atoms): 3,904 s on 16 vCPUs (AMD EPYC).", "search for a reaction's path, with the learned potential OrbMol-v2, 2 runs (19 atoms): 520 to 598 s each on 16 vCPUs (AMD EPYC).", "ωB97X-D3(BJ) saddle search and vibrations, and single points in four functionals, in PySCF (19 atoms): 16,698 s on 16 vCPUs (AMD EPYC).", "ωB97X-V saddle search and vibrations, and single points in four functionals, in PySCF (19 atoms): 25,374 s on 32 vCPUs (Intel Xeon).", "ωB97X-D3(BJ) relaxation of a complex, its vibrations, and single points in four functionals, in PySCF (19 atoms): 2,094 s on 16 vCPUs (Intel Xeon).", "ωB97X-V relaxations and vibrations, and single points in four functionals, in PySCF (19 atoms): 2,899 s on 32 vCPUs (Intel Xeon)."]}